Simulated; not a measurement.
{"formula": "FrCu3S2", "space_group": "P-3m1", "property": "band gap", "method": {"name": "HSE06, without phonons or spin–orbit coupling, but for the values that name the coupling", "program": "dft", "known_error": "In our tests on 80 compounds of Cu or Ag, HSE06 missed the measured gap by 0.35 eV on average, and was usually too narrow."}, "notes": ["The change that spin–orbit coupling makes to the gap is from HSE06 made self-consistent with it.", "The remaining notes are on the crystal's structure and ground state.", "Nearly all the compounds of Fr from which the hull is built are copies of like elements' compounds, so a missing competing phase is likelier than usual."], "structure": {"cell": {"a": 5.321, "c": 6.667}, "sites": [["Fr", "1a", 0, 0, 0], ["Cu", "3f", 0.5, 0, 0.5], ["S", "2d", "1/3", "2/3", 0.2732]], "relaxed_in": "r²SCAN+rVV10", "starting_structure": "a guess, made by putting other elements into another crystal's structure, with its cell estimated from like compounds, by learned potentials and a fit to DFT's volumes"}, "values": {"band_gap_eV": 2.65, "gap_type": "indirect", "valence_top_at": "A", "conduction_bottom_at": "M", "least_direct_gap_eV": 2.86, "least_direct_gap_at": "A", "band_gap_with_spin_orbit_eV": 2.63, "least_direct_gap_with_spin_orbit_eV": 2.84}, "ground_state": {"method": "r²SCAN+rVV10", "program": "dft", "energy_above_hull_meV_per_atom": 11, "band_gap_eV": 1.68, "band_gap_with_spin_orbit_eV": 1.67, "magnetic_order": "none"}, "run_times": {"this_property": ["HSE06 single point with band energies, 2 runs (6 atoms, bands at 1 k-point): 5 s (36 k-points) and 8 s (72 k-points) on 16 vCPUs (AMD EPYC).", "HSE06+SOC single point with band energies (6 atoms, 36 k-points, bands at 1 k-point): 2.6 min on 32 vCPUs (Intel Xeon).", "Together these used 87 vCPU-minutes."]}}